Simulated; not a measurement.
{"property": "how strain changes a point defect's energies", "host": "silicon", "formula": "Si", "defect": "N on a site of Si", "symbol": "N_Si", "method": "Plane-wave PAW DFT, in a supercell of 256 sites with one k-point away from Γ, Gaussian smearing of 0.01 eV and no symmetry, at 0 K and without vibrations, dispersion or spin–orbit coupling. Each charge starts from its own lowest site, structure and spin, which a search of many sites, rebonded shapes and random moves had found in r²SCAN and HSE06, without strain and with an older build. HSE06 relaxed the atoms to 0.005 eV/Å without strain, and to 0.01 at each strain of the series. DD-r²SCAN and r²SCAN each moved the atoms again, without strain. Each method has its own lattice and elastic constants, and its cutoff's middle is 510 eV in HSE06, 570 eV in DD-r²SCAN and 570 eV in r²SCAN. DD-r²SCAN is a dielectric-dependent global hybrid on r²SCAN, whose 8.5% of exact exchange is the inverse of r²SCAN's optical permittivity. G₀W₀ gives only the slope of the host's gap, on r²SCAN's orbitals and lattice and among 6×6×6 k-points, and warned that its gap or screening isn't converged. Each relaxed cell was searched for lower electronic states, with an open shell's net spin held. A strained one starts from the unstrained structure and magnetic order, so another form may come lower under strain. Dipoles come from the stress less the perfect supercell's, averaged over the defect's own symmetry. Charged formation energies have Kumagai and Oba's correction, with r²SCAN's static permittivity and its slope in the strain. Their dipoles take the band edge's own slope, in place of the program's estimated offset.", "known_error": "Against measurements, and as a share of their mean size, HSE06 missed the volumes of 12 dopants in Si, Ge, GaAs and diamond by 20% on average, the pressure shifts of 16 levels in Si, Ge, GaAs and InP by 19%, and the traceless dipoles of 6 defects in Si and diamond by 26%, with every clear sign right. Most of those levels' shifts are largely the band's own. No other host was checked, and so no oxide or nitride.", "definitions": "Strain and stress are positive in tension. The conventional cell's a lies along x and its b in the plane of x and y, and tensors are listed as xx, yy, zz, yz, xz and xy. The elastic dipole is minus the formation energy's slope in the strain, with the atoms' chemical potentials fixed. The relaxation volume is that energy's slope in the pressure, where 1 Å³ is 6.24 meV/GPa. It's the crystal's change of volume at a fixed number of sites. An atom's listed neighbours are only its nearest, and may leave out bonds that are over about a tenth longer. A charged defect's values depend on where its electrons go, and have the Fermi level tied to the valence band's top unless they name the conduction band. Where a strain splits either edge, dipoles and slopes take its mean, while the series takes the highest valence state and the lowest conduction one. Under biaxial strain the crystal is a film on the named plane with a free face, and under uniaxial stress a bar along the named direction with free sides, both by linear elasticity. Slopes are for the printed orientation under each equivalent plane or direction. The series takes at each sign the one that lowers the energy most, as if the defect could turn. Each charge is oriented and turned by itself, so the difference of two charges' printed slopes needn't be a level's.", "notes": [], "host_crystal": {"space_group": "Fd-3m", "a_b_c_Å": {"HSE06": [5.439, 5.439, 5.439], "DD-r²SCAN": [5.438, 5.438, 5.438], "r²SCAN": [5.444, 5.444, 5.444]}, "volume_per_atom_Å3": {"HSE06": 20.11, "DD-r²SCAN": 20.1, "r²SCAN": 20.17}, "bulk_modulus_GPa": {"HSE06": 98, "DD-r²SCAN": 99, "r²SCAN": 97}, "elastic_constants_in_HSE06_GPa": {"C11": 169, "C12": 63, "C44": 81}, "band_gap_eV": {"HSE06": 1.14, "DD-r²SCAN": 1.13, "r²SCAN": 0.77}, "gap_under_pressure_meV_per_GPa": {"HSE06": -17.8, "DD-r²SCAN": -17.0, "r²SCAN": -17.7, "G₀W₀": -15.4}, "dipole_to_add_per_unit_charge_for_the_conduction_band_in_HSE06_eV": [-1.7, -1.7, -1.7, 0.0, 0.0, 0.0]}, "states": [{"charge": 1, "net_spin_μB": 0, "structure_in_HSE06": {"point_group_within_0.04_Å": "-43m", "in_words": "One N has 4 Si at 2.01 Å, and lies on a site of Si, which in the perfect crystal has 4 neighbours at a mean 2.35 Å. The host's other largest moves are Si by 0.34 Å, Si by 0.34 Å, Si by 0.34 Å and Si by 0.34 Å.", "nearest_atoms_Å": ["N 0.00 0.00 0.00", "Si -1.16 -1.16 1.16", "Si 1.16 1.16 1.16", "Si 1.16 -1.16 -1.16", "Si -1.16 1.16 -1.16"]}, "Bader_charges_and_volumes_in_HSE06": "N -2.20 e and 17.4 Å³", "elastic_dipole_eV": {"HSE06": [-16.2, -16.2, -16.2, 0.0, 0.0, 0.0], "DD-r²SCAN": [-15.9, -15.9, -15.9, 0.0, 0.0, 0.0], "r²SCAN": [-15.4, -15.4, -15.4, 0.0, 0.0, 0.0]}, "relaxation_volume_Å3": {"HSE06": -26.5, "DD-r²SCAN": -25.8, "r²SCAN": -25.5}, "relaxation_volume_with_the_Fermi_level_at_the_conduction_band_Å3": {"HSE06": -29.3, "DD-r²SCAN": -28.5, "r²SCAN": -28.3}, "slopes_of_the_formation_energy": {"meV_per_%_of_biaxial_strain": {"(0 0 1), (0 1 0), (1 0 0)": {"HSE06": 204, "DD-r²SCAN": 201, "r²SCAN": 195}}, "meV_per_%_of_strain_under_uniaxial_stress": {"[1 1 0], [1 -1 0], [1 0 -1], [0 1 1], [1 0 1], [0 1 -1]": {"HSE06": 95, "DD-r²SCAN": 94, "r²SCAN": 91}}}}, {"charge": 0, "net_spin_μB": 1, "structure_in_HSE06": {"point_group_within_0.04_Å": "3m", "in_words": "One N has 3 Si at 1.84 Å, and lies 0.58 Å from a site of Si, which in the perfect crystal has 4 neighbours at a mean 2.35 Å. The host's other largest moves are Si by 0.40 Å, Si by 0.40 Å and Si by 0.40 Å. The largest moments, in μB, are 0.47 on Si.", "nearest_atoms_Å": ["N 0.00 0.00 0.00", "Si 1.35 0.88 0.88", "Si -0.88 0.88 -1.35", "Si -0.88 -1.35 0.88", "Si 1.80 -1.80 -1.80"]}, "Bader_charges_and_volumes_in_HSE06": "N -2.28 e and 18.2 Å³", "elastic_dipole_eV": {"HSE06": [-11.6, -11.6, -11.6, 5.7, -5.7, -5.7], "DD-r²SCAN": [-11.5, -11.5, -11.5, 5.7, -5.7, -5.7], "r²SCAN": [-11.3, -11.3, -11.3, 5.5, -5.5, -5.5]}, "relaxation_volume_Å3": {"HSE06": -18.9, "DD-r²SCAN": -18.6, "r²SCAN": -18.7}, "slopes_of_the_formation_energy": {"meV_per_%_of_biaxial_strain": {"(0 0 1), (0 1 0), (1 0 0)": {"HSE06": 145, "DD-r²SCAN": 145, "r²SCAN": 143}}, "meV_per_%_of_strain_under_uniaxial_stress": {"[1 1 0], [1 0 1], [0 1 -1]": {"HSE06": 128, "DD-r²SCAN": 129, "r²SCAN": 126}, "[1 -1 0], [1 0 -1], [0 1 1]": {"HSE06": 8, "DD-r²SCAN": 7, "r²SCAN": 8}}}}, {"charge": -1, "net_spin_μB": 0, "structure_in_HSE06": {"point_group_within_0.04_Å": "3m", "in_words": "One N has 3 Si at 1.82 Å, and lies 0.79 Å from a site of Si, which in the perfect crystal has 4 neighbours at a mean 2.35 Å. The host's other largest moves are Si by 0.41 Å, Si by 0.41 Å and Si by 0.41 Å.", "nearest_atoms_Å": ["N 0.00 0.00 0.00", "Si -0.78 0.78 -1.45", "Si -0.78 -1.45 0.77", "Si 1.45 0.78 0.78"]}, "Bader_charges_and_volumes_in_HSE06": "N -2.31 e and 17.2 Å³", "elastic_dipole_eV": {"HSE06": [-13.4, -13.4, -13.4, 7.1, -7.1, -7.1], "DD-r²SCAN": [-13.2, -13.2, -13.2, 7.1, -7.1, -7.1], "r²SCAN": [-12.9, -12.9, -12.9, 6.9, -6.9, -6.9]}, "relaxation_volume_Å3": {"HSE06": -21.9, "DD-r²SCAN": -21.3, "r²SCAN": -21.3}, "relaxation_volume_with_the_Fermi_level_at_the_conduction_band_Å3": {"HSE06": -19.0, "DD-r²SCAN": -18.6, "r²SCAN": -18.5}, "slopes_of_the_formation_energy": {"meV_per_%_of_biaxial_strain": {"(0 0 1), (0 1 0), (1 0 0)": {"HSE06": 168, "DD-r²SCAN": 167, "r²SCAN": 163}}, "meV_per_%_of_strain_under_uniaxial_stress": {"[1 1 0], [1 0 1], [0 1 -1]": {"HSE06": 154, "DD-r²SCAN": 154, "r²SCAN": 150}, "[1 -1 0], [1 0 -1], [0 1 1]": {"HSE06": 3, "DD-r²SCAN": 2, "r²SCAN": 3}}}}], "levels": [{"transition": "(+1/0)", "above_the_valence_band_eV": {"HSE06": 0.48, "DD-r²SCAN": 0.34, "r²SCAN": 0.16}, "growth_of_its_distance_from_the_valence_band_meV_per_GPa": {"HSE06": 47, "DD-r²SCAN": 45, "r²SCAN": 43}, "growth_of_its_distance_from_the_conduction_band_meV_per_GPa": {"HSE06": -65, "DD-r²SCAN": -62, "r²SCAN": -60}}, {"transition": "(0/-1)", "above_the_valence_band_eV": {"HSE06": 0.91, "DD-r²SCAN": 0.9, "r²SCAN": 0.67}, "growth_of_its_distance_from_the_valence_band_meV_per_GPa": {"HSE06": -18, "DD-r²SCAN": -17, "r²SCAN": -17}, "growth_of_its_distance_from_the_conduction_band_meV_per_GPa": {"HSE06": 1, "DD-r²SCAN": 0, "r²SCAN": -1}}], "agreement_of_the_methods": "Each of the defect's volumes and slopes has 3 methods. Of the 15 that aren't close to zero, they agree on every sign, and their range is a median 3% of the largest size. They agree on the order of the charges' volumes.", "series_in_HSE06": {"hydrostatic_pressure": {"volume_change_%": [-1.5, 0.0, 1.5], "pressure_GPa": [1.52, 0.0, -1.42], "band_gap_eV": [1.109, 1.136, 1.162], "charge_+1": {"change_in_formation_energy_meV": [-248, 0, 237], "the_same_at_the_conduction_band_meV": [-275, 0, 263], "mean_distance_from_N_to_its_4_nearest_Si_Å": [2.0, 2.013, 2.027]}, "charge_0": {"change_in_formation_energy_meV": [-179, 0, 168], "mean_distance_from_N_to_its_3_nearest_Si_Å": [1.833, 1.838, 1.844]}, "charge_-1": {"change_in_formation_energy_meV": [-207, 0, 195], "mean_distance_from_N_to_its_3_nearest_Si_Å": [1.812, 1.819, 1.826]}, "(+1/0)_above_the_valence_band_eV": [0.546, 0.478, 0.409], "(0/-1)_above_the_valence_band_eV": [0.882, 0.91, 0.937]}, "biaxial_strain_on_(0 0 1)_unless_another_is_named": {"strain_%": [-2.0, -1.0, 0.0, 1.0, 2.0], "stress_GPa": [-3.92, -1.9, 0.0, 1.8, 3.49], "volume_change_per_unit_strain": 1.26, "band_gap_eV": [0.89, 1.015, 1.136, 0.965, 0.8], "rise_of_the_valence_top_beyond_its_mean_slope_meV": [97, 46, 0, 86, 169], "what_spin–orbit_coupling_would_add_to_that_rise_meV": [0, 0, 0, -14, -15], "charge_+1": {"change_in_formation_energy_meV": [-336, -164, 0, 282, 550], "the_same_at_the_conduction_band_meV": [-583, -285, 0, 111, 214], "mean_distance_from_N_to_its_4_nearest_Si_Å": [1.99, 2.002, 2.013, 2.025, 2.036]}, "charge_0": {"change_in_formation_energy_meV": [-334, -156, 0, 136, 254], "mean_distance_from_N_to_its_3_nearest_Si_Å": [1.828, 1.833, 1.838, 1.843, 1.848]}, "charge_-1": {"change_in_formation_energy_meV": [-517, -232, 0, 68, 113], "mean_distance_from_N_to_its_3_nearest_Si_Å": [1.807, 1.813, 1.819, 1.825, 1.831]}, "(+1/0)_above_the_valence_band_eV": [0.481, 0.486, 0.478, 0.331, 0.182], "(0/-1)_above_the_valence_band_eV": [0.727, 0.834, 0.91, 0.842, 0.769]}, "uniaxial_stress_along_[1 1 0]_unless_another_is_named": {"strain_%": [-1.0, 0.0, 1.0], "stress_GPa": [-1.76, 0.0, 1.7], "volume_change_per_unit_strain": 0.59, "band_gap_eV": [1.027, 1.136, 1.048], "rise_of_the_valence_top_beyond_its_mean_slope_meV": [74, 0, 40], "what_spin–orbit_coupling_would_add_to_that_rise_meV": [-13, 0, -5], "charge_+1": {"change_in_formation_energy_meV": [-23, 0, 132], "the_same_at_the_conduction_band_meV": [-132, 0, 44], "mean_distance_from_N_to_its_4_nearest_Si_Å": [2.008, 2.013, 2.019]}, "charge_0": {"direction": ["[1 1 0]", null, "[1 -1 0]"], "change_in_formation_energy_meV": [-130, 0, 2], "mean_distance_from_N_to_its_3_nearest_Si_Å": [1.833, 1.838, 1.839]}, "charge_-1": {"direction": ["[1 1 0]", null, "[1 -1 0]"], "change_in_formation_energy_meV": [-231, 0, -46], "mean_distance_from_N_to_its_3_nearest_Si_Å": [1.815, 1.819, 1.82]}, "(+1/0)_above_the_valence_band_eV": [0.371, 0.478, 0.347], "(0/-1)_above_the_valence_band_eV": [0.81, 0.91, 0.863]}}, "run_times": ["HSE06 relaxation and search for lower states of the perfect supercell, in the DFT code (256 atoms): 48 s on one H200.", "HSE06 relaxation and search for lower states, in the DFT code, 3 runs (256 atoms): 52 to 58 s each on one H200.", "HSE06 relaxations and searches for lower states under strain of the perfect supercell, in the DFT code, 4 runs (256 atoms): 83 to 147 s each on one H200.", "HSE06 relaxations and searches for lower states under strain, in the DFT code, 2 runs (256 atoms): 316 to 336 s each on one H200.", "HSE06 relaxations and searches for lower states under strain, in the DFT code (256 atoms): 410 s on one H100.", "DD-r²SCAN relaxation and search for lower states of the perfect supercell, in the DFT code (256 atoms): 62 s on one H200.", "DD-r²SCAN relaxation and search for lower states, in the DFT code (256 atoms): 67 s on one H100.", "DD-r²SCAN relaxation and search for lower states, in the DFT code, 2 runs (256 atoms): 61 to 67 s each on one H200.", "r²SCAN relaxation and search for lower states of the perfect supercell, in the DFT code (256 atoms): 229 s on 16 vCPUs (AMD EPYC).", "r²SCAN relaxation and search for lower states, in the DFT code, 3 runs (256 atoms): 156 to 250 s each on 16 vCPUs (AMD EPYC)."]}